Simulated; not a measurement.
{"series": "Guests at the Σ5 (210)[001] symmetric tilt boundary of Au (fcc)", "what_changes": "the guest", "about": "These values are gathered from the members' own records, and the series may have further members that aren't given here. A pair of members is compared in the methods that have both. The methods disagree on it if two put it in opposite orders, each by more than any stated margin, and it's otherwise too close to tell if one is within that margin. Signs are counted likewise. A percentage is null where the mean size is within the margin. Agreement between methods doesn't show that they're right.", "quantities": [{"quantity": "segregation energy, in eV: the guest's lowest form at the boundary less its lowest in the bulk, so negative where it's bound", "methods_and_checks": ["r²SCAN relaxations, from a learned potential's search, with the other methods as single points on those structures, scaled to their own lattices. They're at 0 K, with one guest in a small periodic cell. In our tests on 14 cases in metals, twice the area moved the lowest segregation energy by 0.04 eV on average (6% of the mean size, and at most 0.20 eV), and the change in the work of separation by 0.05 eV on average (5% of the mean size, and at most 0.39 eV). Harder searches on other potentials found a form over 0.05 eV lower, in the bulk or at the boundary, in none of 40 random cases, and on the faces in 1 of 40. This sort missed its lab check, of segregation energies in metals. Differences between guests' enthalpies in one metal were off by 0.43 eV, or 139% of their measured size. The median of three of our higher-energy boundaries stood for a polycrystal. Ours is the lowest site's energy at 0 K, while a measurement is made hot, and averages over many sites."], "members": [{"member": "H", "r²SCAN": -0.38, "PBEsol": -0.38, "RPBE": -0.35}, {"member": "B", "r²SCAN": -0.71, "PBEsol": -0.82, "RPBE": -0.54}, {"member": "C", "r²SCAN": -0.7, "PBEsol": -0.82, "RPBE": -0.6}, {"member": "N", "r²SCAN": -0.59, "PBEsol": -0.73, "RPBE": -0.53}, {"member": "O", "r²SCAN": -0.54, "PBEsol": -0.71, "RPBE": -0.5}, {"member": "F", "r²SCAN": -0.34, "PBEsol": -0.46, "RPBE": -0.34}, {"member": "S", "r²SCAN": -0.66, "PBEsol": -0.76, "RPBE": -0.59}, {"member": "Cl", "r²SCAN": -0.8, "PBEsol": -0.86, "RPBE": -0.76}], "agreement": {"margin": 0.05, "all methods": {"on_each_member's_sign": {"agree": 8, "disagree": 0}, "on_each_pair's_order": {"agree": 17, "disagree": 0, "too_close_to_tell": 11}}, "PBEsol against r²SCAN": {"on_each_member's_sign": {"agree": 8, "disagree": 0}, "on_each_pair's_order": {"agree": 19, "disagree": 0, "too_close_to_tell": 9}, "mean_difference": -0.102, "mean_absolute_difference_as_percent_of_the_mean_size": 17.4, "mean_absolute_difference_in_changes_between_members_as_percent_of_their_mean_size": 30.6}, "RPBE against r²SCAN": {"on_each_member's_sign": {"agree": 8, "disagree": 0}, "on_each_pair's_order": {"agree": 21, "disagree": 0, "too_close_to_tell": 7}, "mean_difference": 0.0638, "mean_absolute_difference_as_percent_of_the_mean_size": 10.8, "mean_absolute_difference_in_changes_between_members_as_percent_of_their_mean_size": 30.4}}}, {"quantity": "change in the ideal work of separation, in eV for each guest, when the boundary is parted into two free faces, with the guest in its lowest form on or just under either face", "methods_and_checks": ["r²SCAN relaxations, from a learned potential's search, with the other methods as single points on those structures, scaled to their own lattices. They're at 0 K, with one guest in a small periodic cell. In our tests on 14 cases in metals, twice the area moved the lowest segregation energy by 0.04 eV on average (6% of the mean size, and at most 0.20 eV), and the change in the work of separation by 0.05 eV on average (5% of the mean size, and at most 0.39 eV). Harder searches on other potentials found a form over 0.05 eV lower, in the bulk or at the boundary, in none of 40 random cases, and on the faces in 1 of 40. This sort passed its lab check, of the sign of a guest's effect on cohesion in metals. Most of those measurements are loose, and the size of the change is unchecked."], "members": [{"member": "H", "r²SCAN": -0.56, "PBEsol": -0.55, "RPBE": -0.47}, {"member": "B", "r²SCAN": -0.2, "PBEsol": -0.1, "RPBE": -0.12}, {"member": "C", "r²SCAN": -0.4, "PBEsol": -0.39, "RPBE": -0.37}, {"member": "N", "r²SCAN": -0.65, "PBEsol": -0.8, "RPBE": -0.67}, {"member": "O", "r²SCAN": -0.79, "PBEsol": -1.02, "RPBE": -0.83}, {"member": "F", "r²SCAN": -0.8, "PBEsol": -1.01, "RPBE": -0.87}, {"member": "S", "r²SCAN": -1.45, "PBEsol": -1.45, "RPBE": -1.31}, {"member": "Cl", "r²SCAN": -1.74, "PBEsol": -1.88, "RPBE": -1.68}], "agreement": {"margin": 0.05, "all methods": {"on_each_member's_sign": {"agree": 8, "disagree": 0}, "on_each_pair's_order": {"agree": 27, "disagree": 0, "too_close_to_tell": 1}}, "PBEsol against r²SCAN": {"on_each_member's_sign": {"agree": 8, "disagree": 0}, "on_each_pair's_order": {"agree": 27, "disagree": 0, "too_close_to_tell": 1}, "mean_difference": -0.0762, "mean_absolute_difference_as_percent_of_the_mean_size": 12.9, "mean_absolute_difference_in_changes_between_members_as_percent_of_their_mean_size": 23.9}, "RPBE against r²SCAN": {"on_each_member's_sign": {"agree": 8, "disagree": 0}, "on_each_pair's_order": {"agree": 27, "disagree": 0, "too_close_to_tell": 1}, "mean_difference": 0.0338, "mean_absolute_difference_as_percent_of_the_mean_size": 8.0, "mean_absolute_difference_in_changes_between_members_as_percent_of_their_mean_size": 14.5}}}]}